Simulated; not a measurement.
{"formula": "ZrTa6Sn6", "space_group": "P6/mmm", "property": "orbital make-up of the electronic states", "method": {"name": "r²SCAN, with Löwdin's projections of the states", "program": "our DFT code", "known_error": "In our tests on 61 crystals, our DFT code and VASP agreed within 0.05 eV on a centre and 1 point on a share nine times in ten, but another choice of orbitals often changes a share by 10 to 60% of itself, and typically moves a centre by 0.1 eV, or by 0.3 for an early metal's d and 0.7 for a metal's p."}, "notes": ["Our DFT code projects the states on free atoms' orbitals, made orthogonal by Löwdin's method, and our own script averages over energy, so counts and shares are approximate.", "A shell's centre is the mean energy of the middle 80% of its filled states, over all its element's atoms, and its marks are the means around their 10% and 90% points. Its count includes its share of the bonds, so a formally empty shell has one too.", "Energies are from the Fermi level, and states are counted down to −17 eV. A shell may have gaps between its marks, so its centre is a mean and needn't be a level. Weight in a distant band can pull a mark far out, and the centre too.", "Densities of states are of both spins, and are converged to about 5%, except beside narrow peaks and in dips. Those at the Fermi level are averaged over about 0.1 eV, so beside a steep edge they take in its tail.", "The rest of the states lies in shells that aren't named, such as most elements' outer s, or in no orbital, as between the atoms. Most metals' empty p shells aren't projected on, so their neighbours' counts and shares take in part of that weight.", "These states are calculated without spin–orbit coupling, which would split Sn 5p and Ta 5d."], "values": {"filled_shells": {"Zr 4d": {"electrons_per_atom": 3.0, "centre_eV": -2.06, "lower_mark_eV": -5.8, "upper_mark_eV": -0.7}, "Ta 5d": {"electrons_per_atom": 4.1, "centre_eV": -2.58, "lower_mark_eV": -5.8, "upper_mark_eV": -0.9}, "Sn 5s": {"electrons_per_atom": 1.3, "centre_eV": -8.27, "lower_mark_eV": -10.2, "upper_mark_eV": -4.3}, "Sn 5p": {"electrons_per_atom": 2.8, "centre_eV": -3.48, "lower_mark_eV": -6.9, "upper_mark_eV": -1.4}}, "states_at_the_fermi_level_per_eV_per_atom": 0.39, "mean_states_per_eV_per_atom_in_ranges_from_the_fermi_level": {"−1.5 to 0 eV": 0.46, "−0.3 to 0 eV": 0.23, "0 to 0.3 eV": 0.55, "0 to 1.5 eV": 0.63}, "shares_at_the_fermi_level_percent": {"Ta 5d": 72, "Zr 4d": 11, "Sn 5p": 10, "Sn 5s": 1, "the rest": 6}, "states_at_the_fermi_level_per_eV_per_atom_of_its_element": {"Zr 4d": 0.55, "Ta 5d": 0.6, "Sn 5s": 0.009, "Sn 5p": 0.083}}, "structure": {"cell": {"a": 5.709, "c": 9.58}, "sites": [["Zr", "1a", 0, 0, 0], ["Ta", "6i", 0.5, 0, 0.2483], ["Sn", "2c", "1/3", "2/3", 0], ["Sn", "2d", "1/3", "2/3", 0.5], ["Sn", "2e", 0, 0, 0.3212]], "relaxed_in": "r²SCAN", "starting_structure": "a guess, made by putting other elements into another crystal's structure, and relaxing or resizing it with learned potentials"}, "ground_state": {"method": "r²SCAN", "program": "our DFT code", "energy_above_hull_meV_per_atom": 0, "magnetic_order": "none"}, "notes_on_the_results": {"notes": ["Within 1.5 eV of the Fermi level the density of states, per eV and atom and averaged over about 0.1 eV, is highest (1.04) at the lower end of that range. Within 1.5 eV of the Fermi level it is lowest (0.17) at −0.35 eV.", "The remaining notes are on the crystal's structure and ground state.", "Spin–orbit coupling takes the ground state's density of states at the Fermi level from 0.39 to 0.30 per eV per atom."]}, "run_times": {"this_property": ["Our DFT code, r²SCAN single point with density of states (13 atoms, 196 k-points, 1,183-point k-mesh for the density of states): 20 s on 16 vCPUs (AMD EPYC)."]}}